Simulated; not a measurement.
{"formula": "Li2PoO3", "space_group": "Cmme", "property": "band gap", "method": {"name": "HSE06, without phonons or spin–orbit coupling, but for the values that name the coupling", "program": "dft", "known_error": "In our tests on 150 semiconductors to which it gave 1 to 4 eV, HSE06 missed the measured gap by 0.3 eV on average, and was up to about 1 eV too narrow in ionic ones."}, "notes": ["HSE06's band edges were sought on its k-mesh, at points where the ground state's bands lie at or near their edges, and where its own levels pointed to a narrower gap. So a place that symmetry doesn't fix is usually taken from those bands, and is only rough.", "The change that spin–orbit coupling makes to the gap is from HSE06 made self-consistent with it.", "Coordinates of k are in the reciprocal axes of the conventional cell.", "The remaining notes are on the crystal's structure and ground state.", "Nearly all the compounds of Po from which the hull is built are copies of like elements' compounds, so a missing competing phase is likelier than usual."], "caution": "The crystal's structure or ground state is in some doubt; see the notes after the results.", "structure": {"cell": {"a": 4.333, "b": 10.099, "c": 8.029}, "sites": [["Li", "8m", 0, 0.0918, 0.1119], ["Po", "4g", 0, 0.25, 0.7095], ["O", "4g", 0, 0.25, 0.2676], ["O", "8m", 0, 0.101, 0.8673]], "relaxed_in": "r²SCAN+rVV10", "starting_structure": "a guess, made by putting other elements into another crystal's structure, with its cell estimated from like compounds, by learned potentials and a fit to DFT's volumes"}, "values": {"band_gap_eV": 3.93, "gap_type": "indirect", "valence_top_at": "near k = (0.4, 0.8, 0)", "conduction_bottom_at": "zone-boundary point k = (0, 1, 0)", "least_direct_gap_eV": 4.33, "least_direct_gap_at": "near k = (0.33, 1, 0)", "band_gap_with_spin_orbit_eV": 3.89, "gap_type_with_spin_orbit": "indirect, but nearly direct", "least_direct_gap_with_spin_orbit_eV": 3.91}, "ground_state": {"method": "r²SCAN+rVV10", "program": "dft", "energy_above_hull_meV_per_atom": 20, "band_gap_eV": 2.94, "band_gap_with_spin_orbit_eV": 2.93, "magnetic_order": "none"}, "notes_on_the_results": {"notes": ["The remaining notes are on the crystal's structure and ground state.", "The crystal's relaxation began in space group C2/m with 12 atoms in the primitive cell, and ended within 0.03 Å of the higher symmetry of space group Cmme.", "The crystal lies 20 meV per atom above another structure of this formula, one built by analogy with a form of Li₂TeO₃, in space group C2/c."]}, "run_times": {"this_property": ["HSE06 single point with band energies, 2 runs (12 atoms): 7 s (24 k-points, bands at 2 k-points) and 14 s (75 k-points, bands at 8 k-points) on 16 vCPUs (AMD EPYC).", "HSE06+SOC single point with band energies (12 atoms, 24 k-points, bands at 2 k-points): 3.8 min on 16 vCPUs (Intel Xeon).", "Together these used 67 vCPU-minutes."]}}